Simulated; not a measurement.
{"series": "Local modes of Ca_Al–H_i(0) across hosts", "what_changes": "the host", "about": "These values are gathered from the members' own records, and the series may have further members that aren't given here. A pair of members is compared in the methods that have both. The methods disagree on it if two put it in opposite orders, each by more than any stated margin, and it's otherwise too close to tell if one is within that margin. Signs are counted likewise. A percentage is null where the mean size is within the margin. Agreement between methods doesn't show that they're right.", "quantities": [{"quantity": "the harmonic wavenumber of the highest local vibrational mode of the defect's light atoms and their neighbours, in cm⁻¹", "methods_and_checks": ["Plane-wave PAW DFT in VASP, by finite displacements, in cells of 64 to 224 sites. Each method relaxes the defect itself, on one fixed lattice. A mode counts as local only outside the host's phonon bands, so a defect with none may still vibrate faster than one whose mode lies in a gap between them. Another method's value is for the mode that is highest in r²SCAN, though it may not be that method's own highest. It's r²SCAN's value times their ratio, which may be from a smaller cell or fewer k-points. A small v is a vacancy. For modes of H, r²SCAN passed a check against 43 measured lines, mostly stretches, in Si, Ge, III–V and II–VI compounds and oxides. Taking the anharmonic fundamental where one is given, it was 3.3% off on average and 12% at worst, and its changes between defects in one host were 15% off, with the right sign in all 61 that were over 3%. Ten of those stretches have only a harmonic value, which was 5% too high on average. With the same anharmonic shifts, HSE06 was about 4% off (mostly too high), PBEsol 6% (mostly too low) and RPBE 3%."], "members": [{"member": "wurtzite AlN", "note": "In r²SCAN it lies 275% above the host's phonon bands. The light atom with the largest share is H (94%), which is nearest to N at 1.02 Å.", "r²SCAN": 3372.0, "HSE06": 3401.0, "PBEsol": 3189.0, "RPBE": 3267.0}, {"member": "α-Al₂O₃", "note": "In r²SCAN it lies 289% above the host's phonon bands. The light atom with the largest share is H (94%), which is nearest to O at 0.98 Å.", "r²SCAN": 3413.0, "HSE06": 3488.0, "PBEsol": 3131.0, "RPBE": 3290.0}], "agreement": {"margin": 10.0, "all methods": {"on_each_member's_sign": {"agree": 2, "disagree": 0}, "on_each_pair's_order": {"agree": 0, "disagree": 1}}, "HSE06 against r²SCAN": {"on_each_member's_sign": {"agree": 2, "disagree": 0}, "on_each_pair's_order": {"agree": 1, "disagree": 0}, "mean_difference": 52.0, "mean_absolute_difference_as_percent_of_the_mean_size": 1.5, "mean_absolute_difference_in_changes_between_members_as_percent_of_their_mean_size": 112.2}, "PBEsol against r²SCAN": {"on_each_member's_sign": {"agree": 2, "disagree": 0}, "on_each_pair's_order": {"agree": 0, "disagree": 1}, "mean_difference": -232.0, "mean_absolute_difference_as_percent_of_the_mean_size": 6.9, "mean_absolute_difference_in_changes_between_members_as_percent_of_their_mean_size": 241.5}, "RPBE against r²SCAN": {"on_each_member's_sign": {"agree": 2, "disagree": 0}, "on_each_pair's_order": {"agree": 1, "disagree": 0}, "mean_difference": -114.0, "mean_absolute_difference_as_percent_of_the_mean_size": 3.4, "mean_absolute_difference_in_changes_between_members_as_percent_of_their_mean_size": 43.9}}}]}